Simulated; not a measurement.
{"property": "ideal shear strength", "host": "Nb", "host_structure": "bcc", "load": "shear on (1 2 3) along [-1 -1 1]", "series": ["Ideal strengths of bcc Nb", "The ideal strength of bcc crystals in shear on (1 2 3) along [-1 -1 1]"], "definition": "The crystal's (1 2 3) planes, whose normal is z, are sheared evenly towards [-1 -1 1], which is x, with its atoms and the other five stresses relaxed. The ideal strength is the first peak of the true stress against the engineering strain, along a path that keeps the cell's periodicity and the symmetry that the load leaves. It is an upper bound for a crystal with no defects, and real ones usually fail far below it.", "method": "r²SCAN, PBEsol and RPBE each relaxed the crystal and followed its own path, in VASP 6.6.1 (a patched build), in a cell of 1 atom with 16,384 k-points and Methfessel–Paxton smearing of 0.16 eV. All values are from plane waves to 600 eV and the PAW dataset Nb_sv_GW. Stresses were corrected for the basis's Pulay stress. An optimiser of ours relaxed whatever the load's symmetry leaves free, until what was left should change the stress by about 1% or 0.02 GPa, though a point, even the peak, can be some 6% high where the crystal is about to give way. The highest point was then nudged, within that symmetry, and relaxed again more tightly. A fall of under 2% or 0.12 GPa isn't counted as a peak. The peak is the highest calculated point, so its strain can be off by half a step, and its stress can be about 2% low. The runs had no spin, and at the highest stress a start from parallel moments found no lower state. r²SCAN's path was tested near its highest stress, and further back if it was unstable there. The test took the phonons by finite displacements (Phonopy), at the 32 wavevectors of a supercell of 32 atoms with 160 k-points, and long waves in every direction from the elastic constants under that stress. It misses instabilities at other wavevectors, and any that has healed by that strain. Wavevectors are in the conventional cell's reciprocal vectors. There is no spin–orbit coupling, zero-point motion or temperature.", "known_errors": "On the cases calculated so far, the main method missed its check against published measurements, most of them taken from abstracts or at second hand: a crystal's lowest limit in shear differed from the stress at an indenter's first pop-in by 38% (1.9 GPa) at the median of 22 crystals, and was the higher in 12, and the order was right in 83% of the pairs whose measurements differ by over 30%. In a sample of cases, a finer k-mesh with less smearing moved most peaks by under 1%, but several metals' by up to 7%. Where a curve pauses, the mesh can also decide whether that pause counts as the first peak, and so change the value severalfold. Single points in a second code, our DFT code, on the same structures gave most peak stresses within 2%, and all over 1 GPa within 6%. A metal's first slope is less certain than its peak. ", "doubts": ["Some of these results are doubtful; see the notes after them."], "peak_stress_GPa": {"r2SCAN": 6.19, "PBEsol": 7.09, "RPBE": 6.05}, "strain_at_the_peak_percent": {"r2SCAN": 21.0, "PBEsol": 21.0, "RPBE": 21.0}, "how_the_path_ends": {"r2SCAN, PBEsol and RPBE": "The stress passes through a smooth peak."}, "earlier_instability": "In r²SCAN no tested phonon or long wave is clearly unstable at a strain of 21.0%, where the stress is 100% of its highest.", "peak_stress_over_modulus_under_this_load_r2SCAN": 0.256, "unstrained_crystal": {"space_group": "Im-3m (229)", "conventional_cell_to_which_the_indices_refer": {"r2SCAN": {"a_ang": 3.303}, "PBEsol": {"a_ang": 3.272}, "RPBE": {"a_ang": 3.329}}, "structure_r2SCAN": {"cell_ang": [[0.954, -2.039, 1.766], [0.954, 2.549, 0.883], [-2.861, 0.0, 0.0]], "atoms_ang": ["Nb 0.000 0.000 0.000"]}}, "path_r2SCAN": {"columns": ["strain_percent", "stress_GPa", "energy_meV_per_atom", "volume_change_percent", "strain_along_z_percent", "the_Nb–Nb_bond_that_stretches_most_ang"], "rows": ["0.0 | 0.0 | 0.0 | 0.0 | 0.0 | 3.303", "1.4 | 0.24 | 0.2 | 0.0 | -0.7 | 3.31", "2.4 | 0.17 | 0.5 | 0.0 | -1.7 | 3.31", "3.5 | 0.33 | 0.7 | 0.1 | -2.3 | 3.316", "5.2 | 0.92 | 2.0 | 0.1 | -2.2 | 3.337", "7.0 | 1.64 | 4.7 | 0.1 | -1.9 | 3.362", "10.5 | 3.28 | 14.7 | 0.3 | -1.6 | 3.418", "14.0 | 4.75 | 31.3 | 0.5 | -1.1 | 3.479", "17.5 | 5.81 | 53.2 | 0.8 | -0.5 | 3.545", "21.0 | 6.19 | 78.3 | 1.2 | 0.2 | 3.613", "22.8 | 6.04 | 91.0 | 1.3 | 0.5 | 3.648", "24.5 | 5.57 | 102.9 | 1.5 | 0.8 | 3.684"]}, "tests_of_stability_r2SCAN": {"columns": ["strain_percent", "lowest_phonon", "stiffness_of_the_softest_long_wave_GPa"], "rows": ["21.0 | 1.15 THz at q = (0.25, 0.25, 0.25) | 0.4"]}, "path_PBEsol_strain_percent_and_stress_GPa": "0.0 0.0; 1.4 0.47; 2.4 0.66; 3.0 0.7; 3.5 0.74; 7.0 2.19; 10.5 3.99; 14.0 5.59; 17.5 6.71; 19.2 7.01; 21.0 7.09; 22.8 6.89; 24.5 6.36", "path_RPBE_strain_percent_and_stress_GPa": "0.0 0.0; 1.4 0.39; 3.5 0.73; 7.0 1.93; 10.5 3.45; 14.0 4.8; 17.5 5.73; 19.2 5.99; 21.0 6.05; 22.8 5.88; 24.5 5.41", "at_the_highest_stress_r2SCAN": {"space_group": "P-1 (2)", "stresses_xx_yy_zz_yz_xz_xy_GPa_tension_positive": [-0.01, -0.01, 0.0, 0.01, 6.19, -0.02], "bonds_in_the_cell_with_their_lengths_unstrained_and_here_ang": ["1 Nb–Nb: 3.30 to 3.61", "1 Nb–Nb: 2.86 to 3.07", "1 Nb–Nb: 2.86 to 3.01", "1 Nb–Nb: 3.30 to 3.23", "1 Nb–Nb: 2.86 to 2.77", "1 Nb–Nb: 3.30 to 3.17", "1 Nb–Nb: 2.86 to 2.72"], "structure": {"cell_ang": [[1.268, -2.167, 1.769], [1.138, 2.645, 0.884], [-2.765, 0.0, 0.0]], "atoms_ang": ["Nb 0.000 0.000 0.000"]}}, "notes_on_the_results": {"doubts": ["In r²SCAN the structure changes abruptly, or the stress dips, just past 1.4% strain and 0.24 GPa, so its highest stress may be another form's."]}, "run_times": ["r²SCAN relaxation of the crystal, in VASP (1 atoms): 208 s on 16 vCPUs (AMD EPYC).", "r²SCAN relaxations along the path, in VASP, 10 runs (1 atoms): 1,328 to 4,493 s each on 16 vCPUs (AMD EPYC, Intel Xeon).", "r²SCAN single point at the peak, and a trial of moments, in VASP (1 atoms): 3,642 s on 16 vCPUs (AMD EPYC).", "r²SCAN phonons and stiffness of the unstrained crystal, in VASP (32 atoms): 2,210 s on 32 vCPUs (AMD EPYC).", "r²SCAN phonons and stiffness of the strained crystal, in VASP (32 atoms): 16,996 s on 32 vCPUs (AMD EPYC).", "PBEsol relaxation of the crystal, in VASP (1 atoms): 25 s on 16 vCPUs (AMD EPYC).", "PBEsol relaxations along the path, in VASP, 5 runs (1 atoms): 207 to 1,748 s each on 16 vCPUs (AMD EPYC).", "RPBE relaxation of the crystal, in VASP (1 atoms): 26 s on 16 vCPUs (AMD EPYC).", "RPBE relaxations along the path, in VASP, 4 runs (1 atoms): 225 to 1,536 s each on 16 vCPUs (AMD EPYC)."]}